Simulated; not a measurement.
{"series": "Adsorption of the compounds MH4 on hydroxylated anatase TiO₂(001), with 4.7 terminal OH per nm²", "what_changes": "the central atom M", "about": "These values are gathered from the members' own records, and the series may have further members that aren't given here. A pair of members is compared in the methods that have both. The methods disagree on it if two put it in opposite orders, each by more than any stated margin, and it's otherwise too close to tell if one is within that margin. Signs are counted likewise. A percentage is null where the mean size is within the margin. Agreement between methods doesn't show that they're right.", "quantities": [{"quantity": "adsorption energy, in eV", "methods_and_checks": ["Plane-wave PAW DFT, with one adsorbate in a periodic slab's cell. A learned potential proposed the poses, r²SCAN+rVV10 relaxed the best, and the other functionals took its lowest structure, which they relaxed again on metals and left as it was elsewhere, so another form may be lower in them. Each value is for the lowest structure found in which the adsorbate stays whole, counted from the clean slab and the free adsorbate, and is negative for binding. A member that reacted in every start, or in effect in its lowest structure, is missing. Reactions weren't searched for and no barrier was calculated, so a member with no remark on a lower product may be only metastable too. Members can also differ in their cell, as each one's coverage shows, and unlike surfaces in their slab's thickness and in how fully they're ended."], "members": [{"member": "CH4", "note": "0.8 per nm²; no bond to the surface; its class is unchecked against measurements", "r²SCAN+rVV10": -0.19, "rev-vdW-DF2": -0.15, "RPBE-D3": -0.21, "HSE06-D3": -0.21, "ωB97M-V": -0.18}, {"member": "SiH4", "note": "0.8 per nm²; no bond to the surface; its class is unchecked against measurements", "r²SCAN+rVV10": -0.26, "rev-vdW-DF2": -0.22, "RPBE-D3": -0.32, "HSE06-D3": -0.35, "ωB97M-V": -0.29}, {"member": "GeH4", "note": "0.8 per nm²; no bond to the surface; its class is unchecked against measurements", "r²SCAN+rVV10": -0.26, "rev-vdW-DF2": -0.21, "RPBE-D3": -0.33, "HSE06-D3": -0.36, "ωB97M-V": -0.29}], "agreement": {"margin": 0.05, "all methods": {"on_each_member's_sign": {"agree": 3, "disagree": 0}, "on_each_pair's_order": {"agree": 2, "disagree": 0, "too_close_to_tell": 1}}, "rev-vdW-DF2 against r²SCAN+rVV10": {"on_each_member's_sign": {"agree": 3, "disagree": 0}, "on_each_pair's_order": {"agree": 2, "disagree": 0, "too_close_to_tell": 1}, "mean_difference": 0.0433, "mean_absolute_difference_as_percent_of_the_mean_size": 18.3, "mean_absolute_difference_in_changes_between_members_as_percent_of_their_mean_size": null}, "RPBE-D3 against r²SCAN+rVV10": {"on_each_member's_sign": {"agree": 3, "disagree": 0}, "on_each_pair's_order": {"agree": 2, "disagree": 0, "too_close_to_tell": 1}, "mean_difference": -0.05, "mean_absolute_difference_as_percent_of_the_mean_size": 21.1, "mean_absolute_difference_in_changes_between_members_as_percent_of_their_mean_size": null}, "HSE06-D3 against r²SCAN+rVV10": {"on_each_member's_sign": {"agree": 3, "disagree": 0}, "on_each_pair's_order": {"agree": 2, "disagree": 0, "too_close_to_tell": 1}, "mean_difference": -0.07, "mean_absolute_difference_as_percent_of_the_mean_size": 29.6, "mean_absolute_difference_in_changes_between_members_as_percent_of_their_mean_size": null}, "ωB97M-V against r²SCAN+rVV10": {"on_each_member's_sign": {"agree": 3, "disagree": 0}, "on_each_pair's_order": {"agree": 2, "disagree": 0, "too_close_to_tell": 1}, "mean_difference": -0.0167, "mean_absolute_difference_as_percent_of_the_mean_size": 9.9, "mean_absolute_difference_in_changes_between_members_as_percent_of_their_mean_size": null}}}]}